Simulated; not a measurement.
{"series": "Guests between the atoms in BiSbTe3 (P2/m)", "what_changes": "the guest", "about": "These values are gathered from the members' own records, and the series may have further members that aren't given here. A pair of members is compared in the methods that have both. The methods disagree on it if two put it in opposite orders, each by more than any stated margin, and it's otherwise too close to tell if one is within that margin. Signs are counted likewise. A percentage is null where the mean size is within the margin. Agreement between methods doesn't show that they're right.", "quantities": [{"quantity": "the donor level, at which it stops being positive, in eV below the conduction-band bottom", "methods_and_checks": ["Each member is one guest atom in a supercell at one k-point, corrected for the cell's size, and usually by a larger cell in r²SCAN, which in narrow gaps has four. With VASP its structures were searched for in PBEsol and relaxed in r²SCAN, with rVV10 where that is named. The hybrids HSE06 and DD-RSH-CAM, in our DFT code, start mainly from those and from each other's, and r²SCAN's levels are set against HSE06's band edges, so the three aren't independent. Spin–orbit coupling is left out. Where an element has several sites, members may be on different ones. A value that isn't settled is left out, and the members' own records have further doubts. On 104 measured levels r²SCAN was 14% of the gap off on average, which passed our mark. It missed on 3d metals on a site and in Ge. On 105 measured levels HSE06 was 13% of the gap off on average, which passed our mark. It missed on 3d metals on a site, on interstitials and in Ge. On 98 measured levels DD-RSH-CAM was 16% of the gap off on average, which passed our mark. It missed on 3d metals on a site, on interstitials, in Ge, on single acceptors, on interstitial hydrogen and on 3d metals. The tests of the method as it's run here weren't blind: the calculation, and our rules for which values count, were refined after results on those cases had been seen, though nothing was fitted to them. In earlier blind tests against measurement, all three passed our mark on hydrogen and missed it on single donors, and r²SCAN passed it on 3d metals and missed it on single acceptors. A level in the gap is never negative, so the tally of signs says nothing here."], "members": [{"member": "H", "note": "It is (+1/−1) in each method.", "r²SCAN+rVV10": 0.08, "HSE06": 0.11, "DD-RSH-CAM": 0.05}, {"member": "Li", "note": "A hydrogen-like model gives it in each method.", "r²SCAN+rVV10": 0.0, "HSE06": 0.0, "DD-RSH-CAM": 0.0}, {"member": "B", "note": "A hydrogen-like model gives it in each method.", "r²SCAN+rVV10": 0.0, "HSE06": 0.0, "DD-RSH-CAM": 0.0}, {"member": "C", "note": "None is counted, though there may be one, in DD-RSH-CAM. It isn't settled in r²SCAN+rVV10 and HSE06."}, {"member": "N", "note": "None is counted, though there may be one, in each method."}, {"member": "O", "note": "None is counted, though there may be one, in each method."}, {"member": "F", "note": "It is (+1/−1) in each method.", "r²SCAN+rVV10": 0.59, "HSE06": 0.52, "DD-RSH-CAM": 0.46}, {"member": "Mg", "note": "A hydrogen-like model gives it in each method.", "r²SCAN+rVV10": 0.0, "HSE06": 0.0, "DD-RSH-CAM": 0.0}, {"member": "Al", "note": "None is counted, though there may be one, in r²SCAN+rVV10. It isn't settled in HSE06 and DD-RSH-CAM."}, {"member": "Si", "note": "A hydrogen-like model gives it in each method. It was also given starting structures that our other runs suggested, which other members may have lacked.", "r²SCAN+rVV10": 0.0, "HSE06": 0.0, "DD-RSH-CAM": 0.0}, {"member": "P", "note": "It is (+3/−1) in each method.", "r²SCAN+rVV10": 0.35, "HSE06": 0.35, "DD-RSH-CAM": 0.3}, {"member": "Cl", "note": "It is (+1/−1) in each method.", "r²SCAN+rVV10": 0.39, "HSE06": 0.36, "DD-RSH-CAM": 0.31}, {"member": "Ar", "note": "None was found in each method."}, {"member": "Ti", "note": "It is (+2/0) in r²SCAN+rVV10. It isn't settled in HSE06 and DD-RSH-CAM.", "r²SCAN+rVV10": 0.01}, {"member": "Mn", "note": "None is counted, though there may be one, in r²SCAN+rVV10. It isn't settled in HSE06 and DD-RSH-CAM."}, {"member": "Ni", "note": "It is (+2/0) in r²SCAN+rVV10. It isn't settled in DD-RSH-CAM.", "r²SCAN+rVV10": 0.49, "HSE06": 0.16}, {"member": "Cu", "note": "A hydrogen-like model gives it in each method.", "r²SCAN+rVV10": 0.0, "HSE06": 0.0, "DD-RSH-CAM": 0.0}, {"member": "Zn", "note": "It is (+2/0) in each method.", "r²SCAN+rVV10": 0.22, "HSE06": 0.22, "DD-RSH-CAM": 0.17}, {"member": "As", "note": "It is (+3/−1) in each method.", "r²SCAN+rVV10": 0.29, "HSE06": 0.3, "DD-RSH-CAM": 0.25}, {"member": "Mo", "note": "It is (+2/0) in HSE06. It isn't settled in DD-RSH-CAM. It was also given starting structures that our other runs suggested, which other members may have lacked.", "r²SCAN+rVV10": 0.08, "HSE06": 0.02}, {"member": "Ru", "note": "A spread carrier makes it less sure in HSE06 and DD-RSH-CAM.", "r²SCAN+rVV10": 0.19, "HSE06": 0.18, "DD-RSH-CAM": 0.25}, {"member": "Pd", "note": "None is counted, though there may be one, in each method."}, {"member": "Ag", "note": "A hydrogen-like model gives it in each method.", "r²SCAN+rVV10": 0.0, "HSE06": 0.0, "DD-RSH-CAM": 0.0}, {"member": "W", "note": "It is (+2/0) in each method.", "r²SCAN+rVV10": 0.21, "HSE06": 0.18, "DD-RSH-CAM": 0.09}, {"member": "Pt", "note": "It is (+4/0) in HSE06. None is counted, though there may be one, in r²SCAN+rVV10 and DD-RSH-CAM. It was also given starting structures that our other runs suggested, which other members may have lacked.", "HSE06": 0.62}, {"member": "Au", "note": "It is (+1/−1) in each method. It was also given starting structures that our other runs suggested, which other members may have lacked.", "r²SCAN+rVV10": 0.09, "HSE06": 0.1, "DD-RSH-CAM": 0.08}], "agreement": {"margin": 0.05, "all methods": {"on_each_member's_sign": {"agree": 9, "disagree": 0, "too_close_to_tell": 8}, "on_each_pair's_order": {"agree": 90, "disagree": 4, "too_close_to_tell": 42}}, "HSE06 against r²SCAN+rVV10": {"on_each_member's_sign": {"agree": 10, "disagree": 0, "too_close_to_tell": 7}, "on_each_pair's_order": {"agree": 100, "disagree": 4, "too_close_to_tell": 32}, "mean_difference": -0.0282, "mean_absolute_difference_as_percent_of_the_mean_size": 19.5, "mean_absolute_difference_in_changes_between_members_as_percent_of_their_mean_size": 28.8}, "DD-RSH-CAM against r²SCAN+rVV10": {"on_each_member's_sign": {"agree": 8, "disagree": 0, "too_close_to_tell": 7}, "on_each_pair's_order": {"agree": 74, "disagree": 0, "too_close_to_tell": 31}, "mean_difference": -0.03, "mean_absolute_difference_as_percent_of_the_mean_size": 23.7, "mean_absolute_difference_in_changes_between_members_as_percent_of_their_mean_size": 27.5}}}, {"quantity": "the acceptor level, at which it turns negative, in eV above the valence-band top", "methods_and_checks": ["Each member is one guest atom in a supercell at one k-point, corrected for the cell's size, and usually by a larger cell in r²SCAN, which in narrow gaps has four. With VASP its structures were searched for in PBEsol and relaxed in r²SCAN, with rVV10 where that is named. The hybrids HSE06 and DD-RSH-CAM, in our DFT code, start mainly from those and from each other's, and r²SCAN's levels are set against HSE06's band edges, so the three aren't independent. Spin–orbit coupling is left out. Where an element has several sites, members may be on different ones. A value that isn't settled is left out, and the members' own records have further doubts. On 104 measured levels r²SCAN was 14% of the gap off on average, which passed our mark. It missed on 3d metals on a site and in Ge. On 105 measured levels HSE06 was 13% of the gap off on average, which passed our mark. It missed on 3d metals on a site, on interstitials and in Ge. On 98 measured levels DD-RSH-CAM was 16% of the gap off on average, which passed our mark. It missed on 3d metals on a site, on interstitials, in Ge, on single acceptors, on interstitial hydrogen and on 3d metals. The tests of the method as it's run here weren't blind: the calculation, and our rules for which values count, were refined after results on those cases had been seen, though nothing was fitted to them. In earlier blind tests against measurement, all three passed our mark on hydrogen and missed it on single donors, and r²SCAN passed it on 3d metals and missed it on single acceptors. A level in the gap is never negative, so the tally of signs says nothing here."], "members": [{"member": "H", "note": "It is (+1/−1) in each method.", "r²SCAN+rVV10": 0.52, "HSE06": 0.52, "DD-RSH-CAM": 0.42}, {"member": "Li", "note": "None was found in each method."}, {"member": "B", "note": "None is counted, though there may be one, in each method."}, {"member": "C", "note": "A hydrogen-like model gives it in DD-RSH-CAM. It isn't settled in r²SCAN+rVV10 and HSE06.", "DD-RSH-CAM": 0.0}, {"member": "O", "note": "It is (0/−2) in each method.", "r²SCAN+rVV10": 0.27, "HSE06": 0.36, "DD-RSH-CAM": 0.27}, {"member": "F", "note": "It is (+1/−1) in each method.", "r²SCAN+rVV10": 0.01, "HSE06": 0.12, "DD-RSH-CAM": 0.01}, {"member": "Mg", "note": "None is counted, though there may be one, in each method."}, {"member": "Al", "note": "None is counted, though there may be one, in r²SCAN+rVV10. It isn't settled in HSE06 and DD-RSH-CAM."}, {"member": "Si", "note": "None is counted, though there may be one, in each method. It was also given starting structures that our other runs suggested, which other members may have lacked."}, {"member": "P", "note": "It is (+3/−1) in each method.", "r²SCAN+rVV10": 0.26, "HSE06": 0.29, "DD-RSH-CAM": 0.17}, {"member": "Cl", "note": "It is (+1/−1) in each method.", "r²SCAN+rVV10": 0.22, "HSE06": 0.27, "DD-RSH-CAM": 0.16}, {"member": "Ar", "note": "None was found in each method."}, {"member": "Ti", "note": "None is counted, though there may be one, in r²SCAN+rVV10. It isn't settled in HSE06 and DD-RSH-CAM."}, {"member": "Cr", "note": "None is counted, though there may be one, in each method."}, {"member": "Mn", "note": "None is counted, though there may be one, in r²SCAN+rVV10. It isn't settled in HSE06 and DD-RSH-CAM."}, {"member": "Fe", "note": "None is counted, though there may be one, in r²SCAN+rVV10 and HSE06. It isn't settled in DD-RSH-CAM."}, {"member": "Co", "note": "None is counted, though there may be one, in each method."}, {"member": "Ni", "note": "None is counted, though there may be one, in r²SCAN+rVV10 and HSE06. It isn't settled in DD-RSH-CAM."}, {"member": "Cu", "note": "None was found in each method."}, {"member": "Zn", "note": "None is counted, though there may be one, in each method."}, {"member": "As", "note": "It is (+3/−1) in each method.", "r²SCAN+rVV10": 0.32, "HSE06": 0.34, "DD-RSH-CAM": 0.22}, {"member": "Mo", "note": "None is counted, though there may be one, in r²SCAN+rVV10 and HSE06. It isn't settled in DD-RSH-CAM. It was also given starting structures that our other runs suggested, which other members may have lacked."}, {"member": "Ru", "note": "It is (0/−2) in r²SCAN+rVV10 and HSE06. A spread carrier makes it less sure in HSE06. None was found in DD-RSH-CAM.", "r²SCAN+rVV10": 0.43, "HSE06": 0.5}, {"member": "Pd", "note": "None is counted, though there may be one, in each method."}, {"member": "Ag", "note": "None was found in each method."}, {"member": "Ta", "note": "None is counted, though there may be one, in DD-RSH-CAM. It isn't settled in r²SCAN+rVV10 and HSE06."}, {"member": "W", "note": "None is counted, though there may be one, in each method."}, {"member": "Pt", "note": "None is counted, though there may be one, in each method. It was also given starting structures that our other runs suggested, which other members may have lacked."}, {"member": "Au", "note": "It is (+1/−1) in each method. It was also given starting structures that our other runs suggested, which other members may have lacked.", "r²SCAN+rVV10": 0.51, "HSE06": 0.54, "DD-RSH-CAM": 0.4}], "agreement": {"margin": 0.05, "all methods": {"on_each_member's_sign": {"agree": 7, "disagree": 0, "too_close_to_tell": 1}, "on_each_pair's_order": {"agree": 20, "disagree": 0, "too_close_to_tell": 8}}, "HSE06 against r²SCAN+rVV10": {"on_each_member's_sign": {"agree": 7, "disagree": 0, "too_close_to_tell": 1}, "on_each_pair's_order": {"agree": 20, "disagree": 0, "too_close_to_tell": 8}, "mean_difference": 0.05, "mean_absolute_difference_as_percent_of_the_mean_size": 15.7, "mean_absolute_difference_in_changes_between_members_as_percent_of_their_mean_size": 22.6}, "DD-RSH-CAM against r²SCAN+rVV10": {"on_each_member's_sign": {"agree": 6, "disagree": 0, "too_close_to_tell": 1}, "on_each_pair's_order": {"agree": 15, "disagree": 0, "too_close_to_tell": 6}, "mean_difference": -0.0657, "mean_absolute_difference_as_percent_of_the_mean_size": 21.8, "mean_absolute_difference_in_changes_between_members_as_percent_of_their_mean_size": 26.3}}}, {"quantity": "formation energy from the elements at 0 K, with the Fermi level in mid-gap, in eV", "methods_and_checks": ["The guest comes from its element at 0 K, and any atom that it replaces returns to its own, so no compound limits their chemical potentials. The Fermi level is in the middle of HSE06's gap, and each method has its own lowest charge there. The elements have r²SCAN's structures and magnetic orders in each method, but for weak moments and moves worth under 0.05 eV, and any change that r²SCAN found in a larger supercell is added in each. Unless it's noted otherwise, the r²SCAN and rev-vdW-DF2 values are VASP's, shifted by our DFT code's difference from it on single points in r²SCAN. The HSE06 value comes from the same code and supercells as its levels, with no dispersion forces. The rev-vdW-DF2 value comes from single points in VASP on r²SCAN's structures and spins, at each charge within 0.5 eV of the lowest in r²SCAN. HSE06's and rev-vdW-DF2's formation energies haven't been checked against measurements."], "members": [{"member": "H", "r²SCAN+rVV10": 0.88, "HSE06": 0.91, "rev-vdW-DF2": 0.9}, {"member": "Li", "r²SCAN+rVV10": -1.28, "HSE06": -1.26, "rev-vdW-DF2": -1.15}, {"member": "B", "r²SCAN+rVV10": 2.17, "HSE06": 2.07, "rev-vdW-DF2": 2.26}, {"member": "C", "r²SCAN+rVV10": 3.75, "rev-vdW-DF2": 3.7}, {"member": "N", "r²SCAN+rVV10": 2.25, "rev-vdW-DF2": 2.2}, {"member": "O", "note": "The charge in mid-gap is −2 in r²SCAN+rVV10, 0 in HSE06, −2 in rev-vdW-DF2.", "r²SCAN+rVV10": -0.79, "HSE06": -0.48, "rev-vdW-DF2": -0.81}, {"member": "F", "r²SCAN+rVV10": -2.38, "HSE06": -2.03, "rev-vdW-DF2": -2.29}, {"member": "Mg", "r²SCAN+rVV10": -0.92, "HSE06": -0.93, "rev-vdW-DF2": -0.74}, {"member": "Al", "note": "The charge in mid-gap is +3 in r²SCAN+rVV10, +1 in rev-vdW-DF2.", "r²SCAN+rVV10": 0.12, "rev-vdW-DF2": 0.29}, {"member": "Si", "note": "It was also given starting structures that our other runs suggested, which other members may have lacked.", "r²SCAN+rVV10": 1.39, "HSE06": 1.26, "rev-vdW-DF2": 1.48}, {"member": "P", "r²SCAN+rVV10": 1.95, "HSE06": 1.92, "rev-vdW-DF2": 1.82}, {"member": "Cl", "r²SCAN+rVV10": 0.17, "HSE06": 0.47, "rev-vdW-DF2": 0.18}, {"member": "Ar", "r²SCAN+rVV10": 1.85, "HSE06": 2.07, "rev-vdW-DF2": 1.93}, {"member": "Ti", "note": "The charge in mid-gap is +2 in r²SCAN+rVV10, +3 in rev-vdW-DF2.", "r²SCAN+rVV10": -0.31, "rev-vdW-DF2": 0.06}, {"member": "Cr", "r²SCAN+rVV10": 0.51, "rev-vdW-DF2": 1.05}, {"member": "Mn", "r²SCAN+rVV10": -0.22, "rev-vdW-DF2": 0.56}, {"member": "Fe", "note": "The charge in mid-gap is +2 in r²SCAN+rVV10, +2 in HSE06, 0 in rev-vdW-DF2. HSE06's value rests on elemental Fe, and a hybrid is poorly suited to a magnetic metal.", "r²SCAN+rVV10": 1.23, "HSE06": 0.38, "rev-vdW-DF2": 1.44}, {"member": "Co", "note": "The charge in mid-gap is +1 in r²SCAN+rVV10, 0 in rev-vdW-DF2.", "r²SCAN+rVV10": 0.98, "rev-vdW-DF2": 1.25}, {"member": "Ni", "note": "The charge in mid-gap is 0 in r²SCAN+rVV10, +1 in HSE06, 0 in rev-vdW-DF2. HSE06's value rests on elemental Ni, and a hybrid is poorly suited to a magnetic metal.", "r²SCAN+rVV10": 0.76, "HSE06": 0.41, "rev-vdW-DF2": 0.59}, {"member": "Cu", "r²SCAN+rVV10": 0.55, "HSE06": 0.26, "rev-vdW-DF2": 0.56}, {"member": "Zn", "r²SCAN+rVV10": 0.21, "HSE06": 0.04, "rev-vdW-DF2": 0.35}, {"member": "As", "r²SCAN+rVV10": 1.8, "HSE06": 1.75, "rev-vdW-DF2": 1.61}, {"member": "Mo", "note": "The charge in mid-gap is +3 in r²SCAN+rVV10, +3 in HSE06, +2 in rev-vdW-DF2. HSE06's value rests on elemental Mo, and a hybrid is poorly suited to a metal with partly filled d bands. It was also given starting structures that our other runs suggested, which other members may have lacked.", "r²SCAN+rVV10": 1.76, "HSE06": 1.47, "rev-vdW-DF2": 2.08}, {"member": "Ru", "note": "The charge in mid-gap is +2 in r²SCAN+rVV10, +2 in HSE06, +1 in rev-vdW-DF2. HSE06's value rests on elemental Ru, and a hybrid is poorly suited to a metal with partly filled d bands.", "r²SCAN+rVV10": 1.56, "HSE06": 1.03, "rev-vdW-DF2": 1.59}, {"member": "Pd", "note": "HSE06's value rests on elemental Pd, and a hybrid is poorly suited to a metal with partly filled d bands.", "r²SCAN+rVV10": 0.22, "HSE06": -0.19, "rev-vdW-DF2": 0.17}, {"member": "Ag", "r²SCAN+rVV10": 0.44, "HSE06": 0.32, "rev-vdW-DF2": 0.47}, {"member": "Ta", "r²SCAN+rVV10": 1.6, "rev-vdW-DF2": 1.71}, {"member": "W", "note": "The charge in mid-gap is +2 in r²SCAN+rVV10, +3 in HSE06, 0 in rev-vdW-DF2. HSE06's value rests on elemental W, and a hybrid is poorly suited to a metal with partly filled d bands.", "r²SCAN+rVV10": 2.9, "HSE06": 2.61, "rev-vdW-DF2": 2.99}, {"member": "Pt", "note": "HSE06's value rests on elemental Pt, and a hybrid is poorly suited to a metal with partly filled d bands. It was also given starting structures that our other runs suggested, which other members may have lacked.", "r²SCAN+rVV10": 0.57, "HSE06": 0.18, "rev-vdW-DF2": 0.65}, {"member": "Au", "note": "It was also given starting structures that our other runs suggested, which other members may have lacked.", "r²SCAN+rVV10": 0.82, "HSE06": 0.68, "rev-vdW-DF2": 0.85}], "agreement": {"margin": 0.1, "all methods": {"on_each_member's_sign": {"agree": 26, "disagree": 2, "too_close_to_tell": 2}, "on_each_pair's_order": {"agree": 383, "disagree": 18, "too_close_to_tell": 34}}, "rev-vdW-DF2 against r²SCAN+rVV10": {"on_each_member's_sign": {"agree": 28, "disagree": 1, "too_close_to_tell": 1}, "on_each_pair's_order": {"agree": 396, "disagree": 8, "too_close_to_tell": 31}, "mean_difference": 0.107, "mean_absolute_difference_as_percent_of_the_mean_size": 12.5, "mean_absolute_difference_in_changes_between_members_as_percent_of_their_mean_size": 14.4}, "HSE06 against r²SCAN+rVV10": {"on_each_member's_sign": {"agree": 20, "disagree": 1, "too_close_to_tell": 1}, "on_each_pair's_order": {"agree": 207, "disagree": 7, "too_close_to_tell": 17}, "mean_difference": -0.133, "mean_absolute_difference_as_percent_of_the_mean_size": 20.2, "mean_absolute_difference_in_changes_between_members_as_percent_of_their_mean_size": 23.2}}}, {"quantity": "its charge with the Fermi level in mid-gap", "methods_and_checks": ["Each member is one guest atom in a supercell at one k-point, corrected for the cell's size, and usually by a larger cell in r²SCAN, which in narrow gaps has four. With VASP its structures were searched for in PBEsol and relaxed in r²SCAN, with rVV10 where that is named. The hybrids HSE06 and DD-RSH-CAM, in our DFT code, start mainly from those and from each other's, and r²SCAN's levels are set against HSE06's band edges, so the three aren't independent. Spin–orbit coupling is left out. Where an element has several sites, members may be on different ones. A value that isn't settled is left out, and the members' own records have further doubts. On 104 measured levels r²SCAN was 14% of the gap off on average, which passed our mark. It missed on 3d metals on a site and in Ge. On 105 measured levels HSE06 was 13% of the gap off on average, which passed our mark. It missed on 3d metals on a site, on interstitials and in Ge. On 98 measured levels DD-RSH-CAM was 16% of the gap off on average, which passed our mark. It missed on 3d metals on a site, on interstitials, in Ge, on single acceptors, on interstitial hydrogen and on 3d metals. The tests of the method as it's run here weren't blind: the calculation, and our rules for which values count, were refined after results on those cases had been seen, though nothing was fitted to them. In earlier blind tests against measurement, all three passed our mark on hydrogen and missed it on single donors, and r²SCAN passed it on 3d metals and missed it on single acceptors. In the tallies, a charge of 0 or two equal charges count as too close to tell."], "members": [{"member": "H", "r²SCAN+rVV10": 1.0, "HSE06": 1.0, "DD-RSH-CAM": 1.0}, {"member": "Li", "r²SCAN+rVV10": 1.0, "HSE06": 1.0, "DD-RSH-CAM": 1.0}, {"member": "B", "r²SCAN+rVV10": 1.0, "HSE06": 1.0, "DD-RSH-CAM": 1.0}, {"member": "C", "r²SCAN+rVV10": -2.0, "DD-RSH-CAM": -2.0}, {"member": "N", "r²SCAN+rVV10": -1.0}, {"member": "O", "r²SCAN+rVV10": -2.0, "HSE06": 0.0, "DD-RSH-CAM": 0.0}, {"member": "F", "r²SCAN+rVV10": -1.0, "HSE06": -1.0, "DD-RSH-CAM": -1.0}, {"member": "Mg", "r²SCAN+rVV10": 2.0, "HSE06": 2.0, "DD-RSH-CAM": 2.0}, {"member": "Al", "r²SCAN+rVV10": 3.0}, {"member": "Si", "note": "It was also given starting structures that our other runs suggested, which other members may have lacked.", "r²SCAN+rVV10": 2.0, "HSE06": 2.0, "DD-RSH-CAM": 2.0}, {"member": "P", "r²SCAN+rVV10": -1.0, "HSE06": -1.0, "DD-RSH-CAM": -1.0}, {"member": "Cl", "r²SCAN+rVV10": -1.0, "HSE06": -1.0, "DD-RSH-CAM": -1.0}, {"member": "Ar", "r²SCAN+rVV10": 0.0, "HSE06": 0.0, "DD-RSH-CAM": 0.0}, {"member": "Ti", "r²SCAN+rVV10": 3.0}, {"member": "Cr", "r²SCAN+rVV10": 1.0, "DD-RSH-CAM": 2.0}, {"member": "Mn", "r²SCAN+rVV10": 2.0}, {"member": "Fe", "r²SCAN+rVV10": 2.0, "HSE06": 2.0}, {"member": "Co", "r²SCAN+rVV10": 1.0, "DD-RSH-CAM": 2.0}, {"member": "Ni", "r²SCAN+rVV10": 0.0, "HSE06": 1.0}, {"member": "Cu", "r²SCAN+rVV10": 1.0, "HSE06": 1.0, "DD-RSH-CAM": 1.0}, {"member": "Zn", "r²SCAN+rVV10": 2.0, "HSE06": 2.0, "DD-RSH-CAM": 2.0}, {"member": "As", "r²SCAN+rVV10": 3.0, "HSE06": 3.0, "DD-RSH-CAM": -1.0}, {"member": "Mo", "note": "It was also given starting structures that our other runs suggested, which other members may have lacked.", "r²SCAN+rVV10": 3.0, "HSE06": 3.0}, {"member": "Ru", "r²SCAN+rVV10": 2.0, "HSE06": 2.0, "DD-RSH-CAM": 0.0}, {"member": "Pd", "r²SCAN+rVV10": 0.0, "HSE06": 0.0, "DD-RSH-CAM": 0.0}, {"member": "Ag", "r²SCAN+rVV10": 1.0, "HSE06": 1.0, "DD-RSH-CAM": 1.0}, {"member": "Ta", "r²SCAN+rVV10": 3.0, "DD-RSH-CAM": 3.0}, {"member": "W", "r²SCAN+rVV10": 2.0, "HSE06": 3.0, "DD-RSH-CAM": 3.0}, {"member": "Pt", "note": "It was also given starting structures that our other runs suggested, which other members may have lacked.", "r²SCAN+rVV10": 0.0, "HSE06": 0.0, "DD-RSH-CAM": 0.0}, {"member": "Au", "note": "It was also given starting structures that our other runs suggested, which other members may have lacked.", "r²SCAN+rVV10": 1.0, "HSE06": 1.0, "DD-RSH-CAM": 1.0}], "agreement": {"all methods": {"on_each_member's_sign": {"agree": 19, "disagree": 1, "too_close_to_tell": 6}, "on_each_pair's_order": {"agree": 206, "disagree": 28, "too_close_to_tell": 79}}, "DD-RSH-CAM against r²SCAN+rVV10": {"on_each_member's_sign": {"agree": 17, "disagree": 1, "too_close_to_tell": 5}, "on_each_pair's_order": {"agree": 162, "disagree": 28, "too_close_to_tell": 63}, "mean_difference": -0.0435, "mean_absolute_difference_as_percent_of_the_mean_size": 35.5, "mean_absolute_difference_in_changes_between_members_as_percent_of_their_mean_size": 55.7}, "HSE06 against r²SCAN+rVV10": {"on_each_member's_sign": {"agree": 17, "disagree": 0, "too_close_to_tell": 5}, "on_each_pair's_order": {"agree": 177, "disagree": 3, "too_close_to_tell": 51}, "mean_difference": 0.182, "mean_absolute_difference_as_percent_of_the_mean_size": 13.8, "mean_absolute_difference_in_changes_between_members_as_percent_of_their_mean_size": 21.8}}}, {"quantity": "the distance from the guest to its nearest atom at that charge, in Å", "methods_and_checks": ["It is VASP's, in the first supercell, after a search in PBEsol, and wasn't checked against measurement. Each functional relaxes from the last one's structure, and stops once it's predicted to gain under 8 meV more (16 in r²SCAN, after its first step), so distances may be a few hundredths of an Å off its own minimum, or still the last one's."], "members": [{"member": "H", "r²SCAN+rVV10": 1.92}, {"member": "Li", "r²SCAN+rVV10": 2.9}, {"member": "B", "r²SCAN+rVV10": 2.29}, {"member": "C", "r²SCAN+rVV10": 2.11}, {"member": "N", "r²SCAN+rVV10": 2.07}, {"member": "O", "r²SCAN+rVV10": 2.06}, {"member": "F", "r²SCAN+rVV10": 2.47}, {"member": "Mg", "r²SCAN+rVV10": 2.91}, {"member": "Al", "r²SCAN+rVV10": 2.56}, {"member": "Si", "note": "It was also given starting structures that our other runs suggested, which other members may have lacked.", "r²SCAN+rVV10": 2.55}, {"member": "P", "r²SCAN+rVV10": 2.48}, {"member": "Cl", "r²SCAN+rVV10": 2.97}, {"member": "Ar", "r²SCAN+rVV10": 3.16}, {"member": "Ti"}, {"member": "Cr", "r²SCAN+rVV10": 2.88}, {"member": "Mn", "r²SCAN+rVV10": 2.86}, {"member": "Fe", "r²SCAN+rVV10": 2.78}, {"member": "Co", "r²SCAN+rVV10": 2.76}, {"member": "Ni", "r²SCAN+rVV10": 2.57}, {"member": "Cu", "r²SCAN+rVV10": 2.57}, {"member": "Zn", "r²SCAN+rVV10": 2.55}, {"member": "As", "r²SCAN+rVV10": 2.77}, {"member": "Mo", "note": "It was also given starting structures that our other runs suggested, which other members may have lacked.", "r²SCAN+rVV10": 2.8}, {"member": "Ru", "r²SCAN+rVV10": 2.74}, {"member": "Pd", "r²SCAN+rVV10": 2.67}, {"member": "Ag", "r²SCAN+rVV10": 2.94}, {"member": "Ta", "r²SCAN+rVV10": 2.74}, {"member": "W", "r²SCAN+rVV10": 2.75}, {"member": "Pt", "note": "It was also given starting structures that our other runs suggested, which other members may have lacked.", "r²SCAN+rVV10": 2.55}, {"member": "Au", "note": "It was also given starting structures that our other runs suggested, which other members may have lacked.", "r²SCAN+rVV10": 2.61}]}]}